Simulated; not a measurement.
{"material": "Pm-3m ScF₃(110) on Fm-3m CdO(100)", "family": "junctions of semiconductors and insulators", "design": {"substrate": "CdO", "film": "ScF3", "fit": 1}, "method": "One abrupt interface between two stoichiometric slabs in vacuum, at 0 K, with the film strained to the substrate. Indices are on the axes of each space group's standard setting. Each crystal was relaxed beforehand in r²SCAN+rVV10 in VASP. The learned potential PET-MAD ranked its faces and endings, and with D3 chose the arrangement, and but for magnetic metals and some other magnets set the film's thinning and inner displacements and each slab's far face, which DFT holds as they are. r²SCAN+rVV10 in our DFT code (PAW, 480 eV, dipole correction) relaxed up to 6 Å on each side of the interface, and the same atoms of each slab alone, for up to three pairs of endings. The values are those of the pair with the highest work of separation less the cost of its two cuts, which is the potential's less what the bare slabs gain in DFT. Band edges are those of the unstrained bulk crystals in HSE06, plus any spin–orbit shift from r²SCAN in VASP, lined up by the atoms' potentials in each slab's middle, and followed to the interface along any field there.", "check_against_measurements": {"summary": "The valence offsets were compared with published measurements on 103 pairs, whatever face was measured, and the conduction offsets on 40, many of them derived from measured gaps. They were 0.91 and 0.93 eV off (root mean square). Half of the valence offsets were within 0.38 eV, but 19 missed by over 1 eV, and the worst by 3.9 eV. Sorted afterwards, those with a face that is said to be made neutral by a partly filled plane, or with a warning of a field, did no better than predicting no change, and those with a gap of over 6 eV were about 1.2 eV off. The work and the dipole are unchecked. About a fifth of the library was added after this comparison: most of its magnets, ordered alloys and semimetals, every crystal of over 24 atoms, and those with Pr, Nd or a noble gas.", "properties": {"valence offset": {"bar": "missed, with a mean error in a change of 0.92 eV, against a bar of 0.35 and 1.76 for predicting no change", "least_change_taken_as_resolved": "0.95 eV"}, "conduction offset": {"bar": "missed, with a mean error in a change of 0.70 eV, against a bar of 0.35 and 1.42 for predicting no change", "least_change_taken_as_resolved": "0.95 eV"}}}, "known_limit": "Our DFT code often warns that a k-mesh, which is shifted off Γ, lacks the crystal's symmetry. For 107 bulk crystals with that warning, the HSE06 gaps were within 0.1 eV of VASP's. Its effect on the slabs is untested.", "warnings": ["Nothing tests how far the two crystals would react in time, or whether this interface could be grown. Other faces, endings or oxygen contents can give very different values."], "caution": "Some of these results are doubtful; see the notes after them.", "substrate": {"formula": "CdO", "space_group": "Fm-3m", "lattice_lengths_A": [4.706, 4.706, 4.706], "face": "(100)", "cells_in_the_ending": 1, "outer_planes_before_relaxing": "CdO, CdO at 2.4 Å", "on_the_relaxed_bare_face": "each element's outermost atom lies at a depth of 0.0 Å for O and 0.0 Å for Cd", "hse06_gap_eV": 0.88, "r2scan_rvv10_gap_without_spin_orbit_coupling_eV": 0.06, "spin_orbit_coupling_included": true, "bare_ionisation_energy_eV": 5.72, "bare_electron_affinity_eV": 4.84}, "film": {"formula": "ScF3", "space_group": "Pm-3m", "lattice_lengths_A": [4.032, 4.032, 4.032], "face": "(110)", "cells_in_the_ending": 1, "outer_planes_before_relaxing": "F, ScF at 1.4 Å, F₂ at 2.9 Å (the cut goes through a plane of F₂, and leaves it partly filled, with F)", "on_the_relaxed_bare_face": "each element's outermost atom lies at a depth of 0.0 Å for F and 1.5 Å for Sc", "note": "The lattice lengths are the unstrained crystal's, and the bare levels the strained film's.", "hse06_gap_eV": 8.79, "r2scan_rvv10_gap_without_spin_orbit_coupling_eV": 6.98, "spin_orbit_coupling_included": false, "bare_ionisation_energy_eV": 12.14, "bare_electron_affinity_eV": 3.34}, "fit": "3 cells of ScF₃(110) on 6 of CdO(100), with [1-11] along [011], in 66.4 Å² and 204 atoms; the film is strained by +1.1% and −4.7% in the plane and +2.2% along its normal", "values": {"valence_offset_eV": -2.87, "conduction_offset_eV": 5.05, "work_of_separation_J_per_m2": 0.95, "shortest_distance_across_A": 2.14, "interface_dipole_eV": 3.55, "alignment": "straddling (type I), with the lower conduction edge in CdO and the higher valence edge in CdO"}, "standard_errors": {}, "definitions": {"valence_offset_eV": "The film's valence edge less the substrate's.", "conduction_offset_eV": "The film's conduction edge less the substrate's.", "work_of_separation_J_per_m2": "The energy to part the interface into two relaxed slabs, with the film still strained.", "shortest_distance_across_A": "The shortest distance between an atom of the substrate and one of the film.", "interface_dipole_eV": "How far joining raises the film's levels against the substrate's, from where a common vacuum level puts them."}, "search": ["the learned potential PET-MAD, with D3's dispersion, relaxed 32 placings, and has a work of separation of 0.91 J/m² for this one", "CdO ends, before relaxing and in one cell of its face, in CdO, CdO at 2.4 Å", "ScF₃ ends, before relaxing and in one cell of its face, in F, ScF at 1.4 Å, F₂ at 2.9 Å (the cut goes through a plane of F₂, and leaves it partly filled, with F)"], "other_endings": [], "bonding": "shortest distance across 2.14 Å (Sc–O, the film's atom first); contacts within 1.17 times their covalent radii and 0.7 Å of both atoms' shortest: Sc–O 4.5 per nm² at 2.14–2.17 Å, F–Cd 4.5 per nm² at 2.17–2.30 Å", "structure": {"cell_A": [[6.655, 0.0, 0.0], [0.0, 9.982, 0.0], [0.0, 0.0, 56.0]], "symbols": "Cd O Cd O Cd O Cd O Cd O Cd O Cd O Cd O Cd O Cd O Cd O Cd O Cd O Cd O Cd O Cd O Cd O Cd O Cd O Cd O Cd O Cd O Cd O Cd O Cd O Cd O Cd O Cd O Cd O Cd O Cd O Cd O Cd O Cd O Cd O Cd O Cd O Cd O Cd O Cd O Cd O Cd O Cd O Cd O Cd O Cd O Cd O Cd O Cd O Cd O Cd O Cd O Cd O Cd O Cd O Cd O Cd O Cd O Cd O Cd O F Sc F F F Sc F F F Sc F F F Sc F F F Sc F F F Sc F F F Sc F F F Sc F F F Sc F F F Sc F F F Sc F F F Sc F F F Sc F F F Sc F F F Sc F F F Sc F F F Sc F F F Sc F F F Sc F F F Sc F F F Sc F F", "substrate_atoms": 120, "positions_from_the_learned_potential_A": [[1.66, 1.66, 6.66], [6.65, 9.98, 6.65], [6.65, 9.98, 8.98], [1.66, 1.66, 8.99], [1.66, 1.66, 11.32], [0.0, 0.0, 11.32], [0.0, 0.0, 13.67], [1.66, 1.66, 13.67], [1.66, 1.66, 16.02], [0.0, 0.0, 16.02], [0.0, 0.0, 18.38], [1.66, 1.66, 18.38], [1.66, 1.66, 20.73], [0.0, 0.0, 20.73], [0.0, 0.0, 23.08], [1.66, 1.66, 23.08], [1.7, 1.67, 25.4], [0.09, 0.02, 25.39], [0.43, 9.87, 27.84], [1.72, 1.73, 27.62], [1.66, 4.99, 6.66], [6.65, 3.33, 6.65], [6.65, 3.33, 8.98], [1.66, 4.99, 8.99], [1.66, 4.99, 11.32], [0.0, 3.33, 11.32], [0.0, 3.33, 13.67], [1.66, 4.99, 13.67], [1.66, 4.99, 16.02], [0.0, 3.33, 16.02], [0.0, 3.33, 18.38], [1.66, 4.99, 18.38], [1.66, 4.99, 20.73], [0.0, 3.33, 20.73], [0.0, 3.33, 23.08], [1.66, 4.99, 23.08], [1.61, 4.97, 25.4], [6.6, 3.32, 25.45], [6.59, 3.27, 27.76], [1.04, 5.19, 28.37], [1.66, 8.32, 6.66], [6.65, 6.65, 6.65], [6.65, 6.65, 8.98], [1.66, 8.32, 8.99], [1.66, 8.32, 11.32], [0.0, 6.65, 11.32], [0.0, 6.65, 13.67], [1.66, 8.32, 13.67], [1.66, 8.32, 16.02], [0.0, 6.65, 16.02], [0.0, 6.65, 18.38], [1.66, 8.32, 18.38], [1.66, 8.32, 20.73], [0.0, 6.65, 20.73], [0.0, 6.65, 23.08], [1.66, 8.32, 23.08], [1.66, 8.32, 25.4], [0.04, 6.63, 25.44], [6.14, 6.63, 28.04], [2.22, 8.43, 28.49], [4.99, 1.66, 6.66], [3.33, 9.98, 6.65], [3.32, 9.98, 8.98], [4.99, 1.66, 8.99], [4.99, 1.66, 11.32], [3.33, 0.0, 11.32], [3.33, 0.0, 13.67], [4.99, 1.66, 13.67], [4.99, 1.66, 16.02], [3.33, 0.0, 16.02], [3.33, 0.0, 18.38], [4.99, 1.66, 18.38], [4.99, 1.66, 20.73], [3.33, 0.0, 20.73], [3.33, 0.0, 23.08], [4.99, 1.66, 23.08], [5.02, 1.65, 25.4], [3.41, 0.01, 25.45], [3.62, 0.03, 27.78], [4.99, 1.75, 28.34], [4.99, 4.99, 6.66], [3.33, 3.33, 6.65], [3.32, 3.33, 8.98], [4.99, 4.99, 8.99], [4.99, 4.99, 11.32], [3.33, 3.33, 11.32], [3.33, 3.33, 13.67], [4.99, 4.99, 13.67], [4.99, 4.99, 16.02], [3.33, 3.33, 16.02], [3.33, 3.33, 18.38], [4.99, 4.99, 18.38], [4.99, 4.99, 20.73], [3.33, 3.33, 20.73], [3.33, 3.33, 23.08], [4.99, 4.99, 23.08], [4.94, 5.01, 25.41], [3.29, 3.35, 25.41], [3.32, 3.22, 27.89], [4.71, 4.91, 27.6], [4.99, 8.32, 6.66], [3.33, 6.65, 6.65], [3.32, 6.65, 8.98], [4.99, 8.32, 8.99], [4.99, 8.32, 11.32], [3.33, 6.65, 11.32], [3.33, 6.65, 13.67], [4.99, 8.32, 13.67], [4.99, 8.32, 16.02], [3.33, 6.65, 16.02], [3.33, 6.65, 18.38], [4.99, 8.32, 18.38], [4.99, 8.32, 20.73], [3.33, 6.65, 20.73], [3.33, 6.65, 23.08], [4.99, 8.32, 23.08], [5.04, 8.3, 25.42], [3.19, 6.69, 25.53], [2.97, 6.39, 27.85], [5.38, 8.56, 27.59], [6.24, 0.9, 49.35], [5.35, 1.48, 47.85], [6.16, 3.35, 47.96], [1.88, 9.05, 46.49], [6.34, 0.69, 46.36], [0.86, 9.8, 44.95], [1.95, 1.5, 44.94], [6.4, 0.65, 43.5], [1.97, 8.97, 43.5], [5.3, 1.48, 42.04], [6.4, 3.15, 42.04], [1.97, 8.97, 40.59], [6.4, 0.65, 40.59], [0.86, 9.8, 39.13], [1.97, 1.48, 39.13], [6.4, 0.65, 37.67], [1.97, 8.97, 37.67], [5.3, 1.48, 36.21], [6.4, 3.15, 36.21], [1.97, 8.97, 34.76], [6.4, 0.65, 34.76], [0.82, 9.81, 33.31], [2.02, 1.43, 33.31], [6.07, 0.75, 32.2], [1.87, 9.19, 31.72], [5.39, 1.51, 30.42], [6.41, 3.29, 30.16], [0.35, 0.54, 29.91], [1.8, 4.23, 49.35], [0.92, 4.8, 47.85], [1.72, 6.68, 47.96], [4.1, 2.4, 46.49], [1.9, 4.01, 46.36], [3.08, 3.14, 44.95], [4.17, 4.82, 44.94], [1.97, 3.98, 43.5], [4.19, 2.32, 43.5], [0.86, 4.81, 42.04], [1.97, 6.47, 42.04], [4.19, 2.32, 40.59], [1.97, 3.98, 40.59], [3.08, 3.15, 39.13], [4.19, 4.81, 39.13], [1.97, 3.98, 37.67], [4.19, 2.32, 37.67], [0.86, 4.81, 36.21], [1.97, 6.47, 36.21], [4.19, 2.32, 34.76], [1.97, 3.98, 34.76], [3.07, 3.13, 33.3], [4.12, 4.84, 33.21], [1.6, 3.91, 32.18], [4.11, 2.45, 31.69], [1.1, 4.81, 30.48], [1.79, 6.65, 30.68], [2.81, 4.02, 29.9], [4.02, 7.56, 49.35], [3.14, 8.13, 47.85], [3.94, 0.03, 47.96], [6.31, 5.73, 46.49], [4.12, 7.34, 46.36], [5.3, 6.47, 44.95], [6.39, 8.15, 44.94], [4.19, 7.31, 43.5], [6.4, 5.64, 43.5], [3.08, 8.14, 42.04], [4.19, 9.8, 42.04], [6.4, 5.64, 40.59], [4.19, 7.31, 40.59], [5.3, 6.47, 39.13], [6.4, 8.14, 39.13], [4.19, 7.31, 37.67], [6.4, 5.64, 37.67], [3.08, 8.14, 36.21], [4.19, 9.8, 36.21], [6.4, 5.64, 34.76], [4.19, 7.31, 34.76], [5.28, 6.47, 33.25], [6.52, 8.05, 33.25], [4.07, 7.57, 32.09], [6.24, 5.67, 31.63], [3.02, 8.21, 30.43], [4.11, 9.92, 30.23], [4.34, 6.93, 29.6]], "relaxed_positions_A": [[1.66, 1.66, 6.66], [6.65, 9.98, 6.65], [6.65, 9.98, 8.98], [1.66, 1.66, 8.99], [1.66, 1.66, 11.32], [0.0, 0.0, 11.32], [0.0, 0.0, 13.67], [1.66, 1.66, 13.67], [1.66, 1.66, 16.02], [0.0, 0.0, 16.02], [0.0, 0.0, 18.38], [1.66, 1.66, 18.38], [1.66, 1.66, 20.73], [0.0, 0.0, 20.73], [0.0, 0.0, 23.08], [1.66, 1.66, 23.08], [1.71, 1.67, 25.4], [0.1, 0.02, 25.38], [0.47, 9.87, 27.85], [1.71, 1.75, 27.61], [1.66, 4.99, 6.66], [6.65, 3.33, 6.65], [6.65, 3.33, 8.98], [1.66, 4.99, 8.99], [1.66, 4.99, 11.32], [0.0, 3.33, 11.32], [0.0, 3.33, 13.67], [1.66, 4.99, 13.67], [1.66, 4.99, 16.02], [0.0, 3.33, 16.02], [0.0, 3.33, 18.38], [1.66, 4.99, 18.38], [1.66, 4.99, 20.73], [0.0, 3.33, 20.73], [0.0, 3.33, 23.08], [1.66, 4.99, 23.08], [1.61, 4.97, 25.4], [6.6, 3.32, 25.43], [6.59, 3.27, 27.75], [1.0, 5.19, 28.38], [1.66, 8.32, 6.66], [6.65, 6.65, 6.65], [6.65, 6.65, 8.98], [1.66, 8.32, 8.99], [1.66, 8.32, 11.32], [0.0, 6.65, 11.32], [0.0, 6.65, 13.67], [1.66, 8.32, 13.67], [1.66, 8.32, 16.02], [0.0, 6.65, 16.02], [0.0, 6.65, 18.38], [1.66, 8.32, 18.38], [1.66, 8.32, 20.73], [0.0, 6.65, 20.73], [0.0, 6.65, 23.08], [1.66, 8.32, 23.08], [1.65, 8.32, 25.41], [0.04, 6.62, 25.42], [6.1, 6.63, 28.06], [2.24, 8.43, 28.47], [4.99, 1.66, 6.66], [3.33, 9.98, 6.65], [3.32, 9.98, 8.98], [4.99, 1.66, 8.99], [4.99, 1.66, 11.32], [3.33, 0.0, 11.32], [3.33, 0.0, 13.67], [4.99, 1.66, 13.67], [4.99, 1.66, 16.02], [3.33, 0.0, 16.02], [3.33, 0.0, 18.38], [4.99, 1.66, 18.38], [4.99, 1.66, 20.73], [3.33, 0.0, 20.73], [3.33, 0.0, 23.08], [4.99, 1.66, 23.08], [5.02, 1.65, 25.41], [3.42, 0.0, 25.44], [3.66, 0.01, 27.78], [5.0, 1.74, 28.31], [4.99, 4.99, 6.66], [3.33, 3.33, 6.65], [3.32, 3.33, 8.98], [4.99, 4.99, 8.99], [4.99, 4.99, 11.32], [3.33, 3.33, 11.32], [3.33, 3.33, 13.67], [4.99, 4.99, 13.67], [4.99, 4.99, 16.02], [3.33, 3.33, 16.02], [3.33, 3.33, 18.38], [4.99, 4.99, 18.38], [4.99, 4.99, 20.73], [3.33, 3.33, 20.73], [3.33, 3.33, 23.08], [4.99, 4.99, 23.08], [4.93, 5.01, 25.41], [3.29, 3.35, 25.4], [3.32, 3.21, 27.9], [4.67, 4.93, 27.59], [4.99, 8.32, 6.66], [3.33, 6.65, 6.65], [3.32, 6.65, 8.98], [4.99, 8.32, 8.99], [4.99, 8.32, 11.32], [3.33, 6.65, 11.32], [3.33, 6.65, 13.67], [4.99, 8.32, 13.67], [4.99, 8.32, 16.02], [3.33, 6.65, 16.02], [3.33, 6.65, 18.38], [4.99, 8.32, 18.38], [4.99, 8.32, 20.73], [3.33, 6.65, 20.73], [3.33, 6.65, 23.08], [4.99, 8.32, 23.08], [5.04, 8.29, 25.43], [3.2, 6.69, 25.51], [2.93, 6.36, 27.86], [5.42, 8.58, 27.57], [6.23, 0.91, 49.34], [5.35, 1.48, 47.83], [6.15, 3.36, 47.95], [1.87, 9.06, 46.47], [6.33, 0.69, 46.34], [0.86, 9.8, 44.94], [1.94, 1.5, 44.93], [6.4, 0.66, 43.49], [1.96, 8.97, 43.49], [5.29, 1.49, 42.03], [6.4, 3.15, 42.03], [1.96, 8.97, 40.57], [6.4, 0.66, 40.57], [0.85, 9.81, 39.11], [1.96, 1.49, 39.11], [6.4, 0.66, 37.66], [1.96, 8.97, 37.66], [5.29, 1.49, 36.2], [6.4, 3.15, 36.2], [1.96, 8.97, 34.74], [6.4, 0.66, 34.74], [0.81, 9.81, 33.3], [2.01, 1.43, 33.28], [6.04, 0.72, 32.19], [1.86, 9.2, 31.7], [5.39, 1.51, 30.44], [6.38, 3.3, 30.15], [0.36, 0.58, 29.91], [1.79, 4.23, 49.34], [0.91, 4.81, 47.83], [1.71, 6.68, 47.95], [4.09, 2.4, 46.47], [1.9, 4.02, 46.34], [3.07, 3.15, 44.94], [4.16, 4.83, 44.93], [1.96, 3.98, 43.49], [4.18, 2.32, 43.49], [0.85, 4.82, 42.03], [1.96, 6.48, 42.03], [4.18, 2.32, 40.57], [1.96, 3.98, 40.57], [3.07, 3.15, 39.11], [4.18, 4.82, 39.11], [1.96, 3.98, 37.66], [4.18, 2.32, 37.66], [0.85, 4.82, 36.2], [1.96, 6.48, 36.2], [4.18, 2.32, 34.74], [1.96, 3.98, 34.74], [3.06, 3.13, 33.29], [4.11, 4.84, 33.2], [1.57, 3.89, 32.17], [4.11, 2.46, 31.69], [1.07, 4.81, 30.49], [1.79, 6.65, 30.65], [2.8, 4.04, 29.9], [4.01, 7.56, 49.34], [3.13, 8.14, 47.83], [3.93, 0.03, 47.95], [6.3, 5.73, 46.47], [4.11, 7.35, 46.34], [5.29, 6.47, 44.94], [6.38, 8.15, 44.93], [4.18, 7.31, 43.49], [6.4, 5.65, 43.49], [3.07, 8.14, 42.03], [4.18, 9.81, 42.03], [6.4, 5.65, 40.57], [4.18, 7.31, 40.57], [5.29, 6.48, 39.11], [6.4, 8.14, 39.11], [4.18, 7.31, 37.66], [6.4, 5.65, 37.66], [3.07, 8.14, 36.2], [4.18, 9.81, 36.2], [6.4, 5.65, 34.74], [4.18, 7.31, 34.74], [5.27, 6.48, 33.25], [6.52, 8.04, 33.23], [4.06, 7.58, 32.07], [6.23, 5.68, 31.63], [3.03, 8.21, 30.44], [4.1, 9.93, 30.21], [4.34, 6.94, 29.59]], "largest_force_eV_per_A": 0.014}, "notes_on_the_results": {"warnings": ["r²SCAN all but closes CdO's gap, so its edges are less sure.", "ScF₃'s bare levels, and so the dipole, are those of its partly filled plane, and may be far from a real surface's. So may the line-up, where the crystals hardly bond.", "The joined cell has rearranged, moving an atom of F in ScF₃ by 1.3 Å, and another search could end elsewhere."]}, "run_times": ["structure search with the learned potential PET-MAD and D3 (204 atoms): 403 s on 16 vCPUs (AMD EPYC).", "r²SCAN+rVV10 potentials and edges of a bulk crystal in our DFT code, 2 runs (2 to 4 atoms): 6 s each on 16 vCPUs (AMD EPYC).", "HSE06 band edges of a bulk crystal in our DFT code, 2 runs (2 to 4 atoms): 5 s each on 16 vCPUs (AMD EPYC).", "r²SCAN+rVV10 relaxation of a slab in our DFT code, 3 runs (84 to 204 atoms): 71 to 806 s each on 16 vCPUs (AMD EPYC).", "r²SCAN+rVV10 single point of a slab in our DFT code, 3 runs (84 to 204 atoms): 58 to 218 s each on 16 vCPUs (AMD EPYC, Intel Xeon)."]}